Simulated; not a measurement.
{"material": "F-43m YPtSb(100) on P4₂/mnm MgTa₂O₆(100)", "family": "junctions of semiconductors and insulators", "design": {"substrate": "MgTa2O6", "film": "YPtSb", "fit": 1}, "method": "One abrupt interface between two stoichiometric slabs in vacuum, at 0 K, with the film strained to the substrate. Each crystal was relaxed beforehand in r²SCAN+rVV10 in VASP. The learned potential PET-MAD ranked its faces and endings, and with D3 chose the arrangement, and but for a ferromagnet set the film's thinning and inner displacements and each slab's far face, which DFT holds as they are. r²SCAN+rVV10 in our DFT code (PAW, 480 eV, dipole correction) relaxed up to 6 Å on each side of the interface, and the same atoms of each slab alone, for up to three pairs of endings. The values are those of the pair with the highest work of separation less what its two cuts cost in the potential. Band edges are those of the unstrained bulk crystals in HSE06, plus any spin–orbit shift from r²SCAN in VASP, lined up by the atoms' potentials in each slab's middle, and followed to the interface along any field there.", "check_against_measurements": {"summary": "The valence offsets were compared with published measurements on 103 pairs, whatever face was measured, and the conduction offsets on 40, many of them derived from measured gaps. They were 0.91 and 0.93 eV off (root mean square). Half of the valence offsets were within 0.38 eV, but 19 missed by over 1 eV, and the worst by 3.9 eV. Sorted afterwards, those with a face that is said to be made neutral by a partly filled plane, or with a warning of a field, did no better than predicting no change, and those with a gap of over 6 eV were about 1.2 eV off. The work and the dipole are unchecked. About a fifth of the library was added after this comparison: most of its magnets, ordered alloys and semimetals, every crystal of over 24 atoms, and those with Pr, Nd or a noble gas.", "properties": {"valence offset": {"bar": "missed, with a mean error in a change of 0.92 eV, against a bar of 0.35 and 1.76 for predicting no change", "least_change_taken_as_resolved": "0.95 eV"}, "conduction offset": {"bar": "missed, with a mean error in a change of 0.70 eV, against a bar of 0.35 and 1.42 for predicting no change", "least_change_taken_as_resolved": "0.95 eV"}}}, "known_limit": "Our DFT code often warns that a k-mesh, which is shifted off Γ, lacks the crystal's symmetry. For 107 bulk crystals with that warning, the HSE06 gaps were within 0.1 eV of VASP's. Its effect on the slabs is untested.", "warnings": ["YPtSb's bare levels, and so the dipole, are those of its partly filled plane, and may be far from a real surface's.", "Nothing tests whether the two crystals would react, or whether this interface could be grown. Other faces, endings or oxygen contents can give very different values."], "caution": "Some of these results are doubtful; see the notes after them.", "substrate": {"formula": "MgTa2O6", "space_group": "P4_2/mnm", "lattice_lengths_A": [4.706, 4.706, 9.176], "face": "(100)", "cells_in_the_ending": 1, "outer_planes_before_relaxing": "O₃, MgTa₂ at 1.0 Å, O₃ at 1.9 Å, O₃ at 2.4 Å", "hse06_gap_eV": 4.44, "spin_orbit_coupling_included": true, "bare_ionisation_energy_eV": 9.03, "bare_electron_affinity_eV": 4.58}, "film": {"formula": "YPtSb", "space_group": "F-43m", "lattice_lengths_A": [6.566, 6.566, 6.566], "face": "(100)", "cells_in_the_ending": 2, "outer_planes_before_relaxing": "Pt, Y₂Sb₂ at 1.6 Å", "hse06_gap_eV": 0.64, "spin_orbit_coupling_included": true, "bare_ionisation_energy_eV": 3.86, "bare_electron_affinity_eV": 3.22}, "fit": "4 cells of YPtSb(100) on 2 of MgTa₂O₆(100), with [01-1] along [001], in 86.4 Å² and 228 atoms; the film is strained by +1.4% and −1.2% in the plane and +0.1% along its normal", "values": {"valence_offset_eV": 4.22, "conduction_offset_eV": 0.42, "work_of_separation_J_per_m2": 1.04, "shortest_distance_across_A": 2.09, "interface_dipole_eV": -0.94, "alignment": "staggered (type II), with the lower conduction edge in MgTa₂O₆ and the higher valence edge in YPtSb"}, "standard_errors": {"valence_offset_eV": 0.2, "conduction_offset_eV": 0.2}, "definitions": {"valence_offset_eV": "The film's valence edge less the substrate's.", "conduction_offset_eV": "The film's conduction edge less the substrate's.", "work_of_separation_J_per_m2": "The energy to part the interface into two relaxed slabs, with the film still strained.", "shortest_distance_across_A": "The shortest distance between an atom of the substrate and one of the film.", "interface_dipole_eV": "How far joining raises the film's levels against the substrate's, from where a common vacuum level puts them.", "standard_errors": "Rough allowances for tied endings, a field in a slab or charge in r²SCAN's bands. They aren't statistical, and leave out the method's own error."}, "search": ["the learned potential PET-MAD, with D3's dispersion, relaxed 32 placings, and has a work of separation of 1.14 J/m² for this one", "MgTa₂O₆ ends, before relaxing and in one cell of its face, in O₃, MgTa₂ at 1.0 Å, O₃ at 1.9 Å, O₃ at 2.4 Å", "YPtSb(100) is made neutral by a partly filled outer plane, and ends, before relaxing and in 2 cells of its face, in Pt, Y₂Sb₂ at 1.6 Å"], "other_endings": [], "bonding": "shortest distance across 2.09 Å (Pt–O, the film's atom first); contacts within 1.17 times their covalent radii and 0.7 Å of both atoms' shortest: Pt–O 2.3 per nm² at 2.09 Å, Y–O 6.9 per nm² at 2.27–2.51 Å, Pt–Ta 2.3 per nm² at 2.65 Å, Sb–Ta 2.3 per nm² at 3.39 Å", "structure": {"cell_A": [[0.0, 9.176, 0.0], [-9.411, 0.0, 0.0], [0.0, 0.0, 56.0]], "symbols": "O O O Mg Ta Ta O O O O O O Mg Ta Ta O O O O O O Mg Ta Ta O O O O O O Mg Ta Ta O O O O O O Mg Ta Ta O O O O O O Mg Ta Ta O O O O O O Mg Ta Ta O O O O O O Mg Ta Ta O O O O O O Mg Ta Ta O O O O O O Mg Ta Ta O O O O O O Mg Ta Ta O O O O O O Mg Ta Ta O O O O O O Mg Ta Ta O O O O O O Mg Ta Ta O O O O O O Mg Ta Ta O O O O O O Mg Ta Ta O O O Pt Y Sb Y Sb Pt Pt Y Sb Y Sb Pt Pt Y Sb Y Sb Pt Pt Y Sb Y Sb Pt Pt Y Sb Y Sb Pt Pt Y Sb Y Sb Pt Pt Y Sb Y Sb Pt Pt Y Sb Y Sb Pt Pt Y Sb Y Sb Pt Pt Y Sb Y Sb Pt Pt Y Sb Y Sb Pt Pt Y Sb Y Sb Pt Pt Y Sb Y Sb Pt Pt Y Sb Y Sb Pt", "substrate_atoms": 144, "positions_from_the_learned_potential_A": [[-1.88, 6.27, 7.21], [-1.88, 2.91, 7.21], [-1.57, 9.18, 7.34], [-2.35, 4.59, 8.19], [-2.25, 1.53, 8.32], [-2.25, 7.65, 8.31], [-3.5, 9.17, 8.93], [-3.47, 2.95, 9.17], [-3.47, 6.23, 9.17], [-1.01, 7.59, 9.72], [-1.01, 1.59, 9.72], [-0.96, 4.59, 9.76], [-4.67, 9.17, 10.6], [-4.69, 6.11, 10.63], [-4.69, 3.07, 10.63], [-3.81, 4.59, 11.52], [-3.76, 1.61, 11.57], [-3.77, 7.57, 11.57], [-1.42, 6.2, 12.04], [-1.42, 2.98, 12.04], [-1.46, 0.0, 12.09], [-2.35, 4.59, 12.99], [-2.35, 1.54, 12.99], [-2.35, 7.64, 12.99], [-3.25, 0.0, 13.88], [-3.3, 2.98, 13.94], [-3.3, 6.19, 13.94], [-0.95, 7.57, 14.39], [-0.95, 1.6, 14.39], [-0.9, 4.59, 14.44], [-4.71, 0.0, 15.34], [-4.71, 6.13, 15.34], [-4.71, 3.05, 15.34], [-3.81, 4.59, 16.24], [-3.76, 1.6, 16.29], [-3.76, 7.57, 16.29], [-1.4, 6.19, 16.74], [-1.4, 2.98, 16.74], [-1.46, 0.0, 16.79], [-2.35, 4.59, 17.69], [-2.35, 1.54, 17.69], [-2.35, 7.64, 17.69], [-3.25, 0.0, 18.59], [-3.3, 2.98, 18.64], [-3.3, 6.19, 18.64], [-0.95, 7.57, 19.09], [-0.95, 1.6, 19.09], [-0.9, 4.59, 19.15], [-4.71, 0.0, 20.04], [-4.71, 6.13, 20.04], [-4.71, 3.05, 20.04], [-3.83, 4.58, 20.97], [-3.76, 1.6, 21.0], [-3.78, 7.56, 21.02], [-1.41, 6.19, 21.51], [-1.43, 3.03, 21.47], [-1.4, 9.12, 21.53], [-2.33, 4.57, 22.49], [-2.26, 1.46, 22.24], [-2.45, 7.5, 22.49], [-3.25, 0.0, 23.2], [-3.34, 2.99, 23.37], [-3.44, 6.17, 23.41], [-1.08, 7.47, 23.95], [-1.04, 1.62, 23.77], [-0.99, 4.64, 24.11], [-4.76, 0.01, 24.4], [-4.83, 6.26, 25.01], [-4.54, 3.06, 24.77], [-3.9, 4.73, 25.81], [-3.96, 1.33, 25.63], [-3.88, 7.76, 25.63], [-6.59, 6.27, 7.21], [-6.58, 2.91, 7.21], [-6.28, 9.18, 7.34], [-7.06, 4.59, 8.19], [-6.95, 1.53, 8.32], [-6.95, 7.65, 8.31], [-8.21, 9.17, 8.93], [-8.17, 2.95, 9.17], [-8.17, 6.23, 9.17], [-5.72, 7.59, 9.72], [-5.72, 1.59, 9.72], [-5.67, 4.59, 9.76], [-9.37, 9.17, 10.6], [-9.4, 6.11, 10.63], [-9.4, 3.07, 10.63], [-8.51, 4.59, 11.52], [-8.47, 1.61, 11.57], [-8.47, 7.57, 11.57], [-6.13, 6.2, 12.04], [-6.13, 2.98, 12.04], [-6.17, 0.0, 12.09], [-7.06, 4.59, 12.99], [-7.06, 1.54, 12.99], [-7.06, 7.64, 12.99], [-7.96, 0.0, 13.88], [-8.01, 2.98, 13.94], [-8.01, 6.19, 13.94], [-5.66, 7.57, 14.39], [-5.66, 1.6, 14.39], [-5.6, 4.59, 14.44], [0.0, 0.0, 15.34], [0.0, 6.13, 15.34], [0.0, 3.05, 15.34], [-8.51, 4.59, 16.24], [-8.46, 1.6, 16.29], [-8.46, 7.57, 16.29], [-6.11, 6.19, 16.74], [-6.11, 2.98, 16.74], [-6.16, 0.0, 16.79], [-7.06, 4.59, 17.69], [-7.06, 1.54, 17.69], [-7.06, 7.64, 17.69], [-7.96, 0.0, 18.59], [-8.01, 2.98, 18.64], [-8.01, 6.19, 18.64], [-5.66, 7.57, 19.09], [-5.66, 1.6, 19.09], [-5.6, 4.59, 19.15], [0.0, 0.0, 20.04], [0.0, 6.13, 20.04], [0.0, 3.05, 20.04], [-8.54, 4.59, 20.97], [-8.48, 1.61, 21.02], [-8.46, 7.57, 21.0], [-6.13, 6.15, 21.47], [-6.12, 2.99, 21.51], [-6.1, 0.06, 21.53], [-7.04, 4.61, 22.49], [-7.16, 1.68, 22.49], [-6.97, 7.72, 22.24], [-7.95, 9.17, 23.19], [-8.14, 3.0, 23.41], [-8.05, 6.18, 23.37], [-5.75, 7.56, 23.77], [-5.78, 1.71, 23.95], [-5.7, 4.53, 24.12], [-0.05, 9.16, 24.39], [-9.24, 6.11, 24.77], [-0.13, 2.92, 25.01], [-8.61, 4.45, 25.82], [-8.59, 1.42, 25.63], [-8.66, 7.84, 25.61], [-5.62, 9.17, 48.79], [-8.08, 0.0, 47.67], [-5.62, 2.38, 47.7], [-3.17, 9.18, 47.66], [-5.62, 6.8, 47.69], [-3.27, 6.88, 46.02], [-3.27, 2.29, 46.02], [-0.91, 2.29, 44.4], [-3.27, 9.17, 44.38], [-5.62, 2.29, 44.4], [-7.97, 9.17, 44.38], [-5.62, 9.17, 42.76], [-0.92, 9.17, 42.76], [-7.98, 9.17, 41.14], [-5.63, 2.29, 41.11], [-3.27, 9.17, 41.14], [-5.63, 6.88, 41.11], [-3.27, 6.88, 39.47], [-3.27, 2.29, 39.47], [-5.63, 6.88, 37.85], [-3.27, 9.17, 37.83], [-5.63, 2.29, 37.85], [-7.98, 9.17, 37.83], [-5.62, 9.17, 36.19], [-0.92, 9.17, 36.19], [-7.98, 9.17, 34.56], [-5.63, 2.29, 34.54], [-3.27, 9.17, 34.56], [-0.92, 2.29, 34.54], [-3.27, 6.88, 32.9], [-3.27, 2.29, 32.9], [-5.63, 6.96, 31.34], [-3.27, 9.17, 31.15], [-0.92, 6.98, 31.27], [-7.97, 9.17, 31.15], [-5.67, 9.16, 29.37], [-0.96, 0.01, 29.37], [-8.05, 0.2, 27.46], [-5.65, 2.4, 28.06], [-3.34, 8.97, 27.46], [-5.33, 6.74, 28.28], [-2.29, 2.3, 26.37], [-0.92, 4.58, 48.79], [-3.37, 4.59, 47.67], [-0.91, 6.97, 47.7], [-7.87, 4.59, 47.66], [-0.92, 2.21, 47.69], [-7.98, 2.29, 46.02], [-7.97, 6.88, 46.02], [-5.62, 6.88, 44.4], [-7.97, 4.59, 44.38], [-0.91, 6.88, 44.4], [-3.27, 4.59, 44.38], [-0.92, 4.59, 42.76], [-5.62, 4.59, 42.76], [-3.27, 4.59, 41.14], [-0.92, 6.88, 41.11], [-7.98, 4.59, 41.14], [-0.92, 2.29, 41.11], [-7.98, 2.29, 39.47], [-7.98, 6.88, 39.47], [-0.92, 2.29, 37.85], [-7.98, 4.58, 37.83], [-0.92, 6.88, 37.85], [-3.27, 4.58, 37.83], [-0.92, 4.59, 36.19], [-5.62, 4.59, 36.19], [-3.27, 4.59, 34.56], [-0.92, 6.88, 34.54], [-7.98, 4.59, 34.56], [-5.63, 6.88, 34.54], [-7.98, 2.29, 32.9], [-7.98, 6.88, 32.9], [-0.92, 2.22, 31.34], [-7.96, 4.59, 31.31], [-5.63, 2.2, 31.28], [-3.26, 4.58, 31.31], [-0.91, 4.61, 29.78], [-5.61, 4.56, 29.79], [-3.2, 4.49, 27.95], [-0.94, 6.78, 28.06], [-7.91, 4.68, 27.95], [-0.62, 2.44, 28.28], [-7.0, 6.88, 26.38]], "relaxed_positions_A": [[-1.88, 6.27, 7.21], [-1.88, 2.91, 7.21], [-1.57, 9.18, 7.34], [-2.35, 4.59, 8.19], [-2.25, 1.53, 8.32], [-2.25, 7.65, 8.31], [-3.5, 9.17, 8.93], [-3.47, 2.95, 9.17], [-3.47, 6.23, 9.17], [-1.01, 7.59, 9.72], [-1.01, 1.59, 9.72], [-0.96, 4.59, 9.76], [-4.67, 9.17, 10.6], [-4.69, 6.11, 10.63], [-4.69, 3.07, 10.63], [-3.81, 4.59, 11.52], [-3.76, 1.61, 11.57], [-3.77, 7.57, 11.57], [-1.42, 6.2, 12.04], [-1.42, 2.98, 12.04], [-1.46, 0.0, 12.09], [-2.35, 4.59, 12.99], [-2.35, 1.54, 12.99], [-2.35, 7.64, 12.99], [-3.25, 0.0, 13.88], [-3.3, 2.98, 13.94], [-3.3, 6.19, 13.94], [-0.95, 7.57, 14.39], [-0.95, 1.6, 14.39], [-0.9, 4.59, 14.44], [-4.71, 0.0, 15.34], [-4.71, 6.13, 15.34], [-4.71, 3.05, 15.34], [-3.81, 4.59, 16.24], [-3.76, 1.6, 16.29], [-3.76, 7.57, 16.29], [-1.4, 6.19, 16.74], [-1.4, 2.98, 16.74], [-1.46, 0.0, 16.79], [-2.35, 4.59, 17.69], [-2.35, 1.54, 17.69], [-2.35, 7.64, 17.69], [-3.25, 0.0, 18.59], [-3.3, 2.98, 18.64], [-3.3, 6.19, 18.64], [-0.95, 7.57, 19.09], [-0.95, 1.6, 19.09], [-0.9, 4.59, 19.15], [-4.71, 0.0, 20.04], [-4.71, 6.13, 20.04], [-4.71, 3.05, 20.04], [-3.81, 4.58, 20.95], [-3.75, 1.61, 20.97], [-3.76, 7.55, 20.99], [-1.4, 6.19, 21.49], [-1.42, 3.02, 21.45], [-1.41, 9.13, 21.53], [-2.32, 4.57, 22.51], [-2.28, 1.47, 22.28], [-2.42, 7.52, 22.49], [-3.28, -0.01, 23.17], [-3.34, 2.98, 23.38], [-3.44, 6.17, 23.37], [-1.08, 7.48, 23.94], [-1.03, 1.61, 23.76], [-0.96, 4.65, 24.11], [-4.76, 0.0, 24.42], [-4.78, 6.24, 24.97], [-4.52, 3.04, 24.83], [-3.86, 4.72, 25.79], [-3.92, 1.31, 25.59], [-3.86, 7.75, 25.6], [-6.59, 6.27, 7.21], [-6.58, 2.91, 7.21], [-6.28, 9.18, 7.34], [-7.06, 4.59, 8.19], [-6.95, 1.53, 8.32], [-6.95, 7.65, 8.31], [-8.21, 9.17, 8.93], [-8.17, 2.95, 9.17], [-8.17, 6.23, 9.17], [-5.72, 7.59, 9.72], [-5.72, 1.59, 9.72], [-5.67, 4.59, 9.76], [-9.37, 9.17, 10.6], [-9.4, 6.11, 10.63], [-9.4, 3.07, 10.63], [-8.51, 4.59, 11.52], [-8.47, 1.61, 11.57], [-8.47, 7.57, 11.57], [-6.13, 6.2, 12.04], [-6.13, 2.98, 12.04], [-6.17, 0.0, 12.09], [-7.06, 4.59, 12.99], [-7.06, 1.54, 12.99], [-7.06, 7.64, 12.99], [-7.96, 0.0, 13.88], [-8.01, 2.98, 13.94], [-8.01, 6.19, 13.94], [-5.66, 7.57, 14.39], [-5.66, 1.6, 14.39], [-5.6, 4.59, 14.44], [0.0, 0.0, 15.34], [0.0, 6.13, 15.34], [0.0, 3.05, 15.34], [-8.51, 4.59, 16.24], [-8.46, 1.6, 16.29], [-8.46, 7.57, 16.29], [-6.11, 6.19, 16.74], [-6.11, 2.98, 16.74], [-6.16, 0.0, 16.79], [-7.06, 4.59, 17.69], [-7.06, 1.54, 17.69], [-7.06, 7.64, 17.69], [-7.96, 0.0, 18.59], [-8.01, 2.98, 18.64], [-8.01, 6.19, 18.64], [-5.66, 7.57, 19.09], [-5.66, 1.6, 19.09], [-5.6, 4.59, 19.15], [0.0, 0.0, 20.04], [0.0, 6.13, 20.04], [0.0, 3.05, 20.04], [-8.52, 4.59, 20.95], [-8.47, 1.62, 20.99], [-8.45, 7.56, 20.97], [-6.13, 6.16, 21.45], [-6.11, 2.99, 21.49], [-6.11, 0.04, 21.53], [-7.03, 4.61, 22.51], [-7.13, 1.65, 22.49], [-6.99, 7.7, 22.28], [-7.99, 9.18, 23.17], [-8.14, 3.0, 23.37], [-8.04, 6.2, 23.38], [-5.74, 7.56, 23.76], [-5.79, 1.7, 23.94], [-5.67, 4.53, 24.11], [-0.06, 9.17, 24.42], [-9.23, 6.14, 24.83], [-0.07, 2.94, 24.97], [-8.57, 4.45, 25.79], [-8.56, 1.43, 25.6], [-8.63, 7.87, 25.59], [-5.64, 9.17, 48.77], [-8.1, 0.0, 47.65], [-5.64, 2.38, 47.68], [-3.19, 9.18, 47.64], [-5.65, 6.8, 47.67], [-3.29, 6.88, 46.0], [-3.29, 2.3, 46.0], [-0.94, 2.29, 44.38], [-3.29, 9.18, 44.36], [-5.64, 2.3, 44.38], [-8.0, 9.18, 44.36], [-5.65, 9.18, 42.74], [-0.94, 9.18, 42.74], [-8.0, 9.18, 41.11], [-5.65, 2.29, 41.09], [-3.29, 9.18, 41.11], [-5.65, 6.88, 41.09], [-3.29, 6.88, 39.45], [-3.29, 2.29, 39.45], [-5.65, 6.88, 37.83], [-3.29, 9.18, 37.8], [-5.65, 2.29, 37.83], [-8.0, 9.18, 37.8], [-5.65, 9.18, 36.16], [-0.94, 9.18, 36.16], [-8.0, 9.18, 34.54], [-5.65, 2.29, 34.52], [-3.29, 9.18, 34.54], [-0.94, 2.29, 34.52], [-3.29, 6.88, 32.88], [-3.29, 2.29, 32.88], [-5.66, 6.94, 31.33], [-3.29, 9.17, 31.09], [-0.93, 6.96, 31.25], [-7.99, 9.18, 31.09], [-5.64, 9.17, 29.39], [-0.93, 0.0, 29.39], [-8.04, 0.25, 27.47], [-5.61, 2.41, 27.97], [-3.33, 8.93, 27.47], [-5.3, 6.73, 28.27], [-2.23, 2.26, 26.35], [-0.94, 4.59, 48.77], [-3.39, 4.59, 47.65], [-0.94, 6.97, 47.68], [-7.89, 4.59, 47.64], [-0.94, 2.21, 47.67], [-8.0, 2.3, 46.0], [-8.0, 6.88, 46.0], [-5.64, 6.88, 44.38], [-8.0, 4.59, 44.36], [-0.94, 6.88, 44.38], [-3.29, 4.59, 44.36], [-0.94, 4.59, 42.74], [-5.65, 4.59, 42.74], [-3.29, 4.59, 41.11], [-0.94, 6.88, 41.09], [-8.0, 4.59, 41.11], [-0.94, 2.29, 41.09], [-8.0, 2.29, 39.45], [-8.0, 6.88, 39.45], [-0.94, 2.29, 37.83], [-8.0, 4.59, 37.8], [-0.94, 6.88, 37.83], [-3.29, 4.59, 37.8], [-0.94, 4.59, 36.16], [-5.65, 4.59, 36.16], [-3.29, 4.59, 34.54], [-0.94, 6.88, 34.52], [-8.0, 4.59, 34.54], [-5.65, 6.88, 34.52], [-8.0, 2.29, 32.88], [-8.0, 6.88, 32.88], [-0.96, 2.24, 31.33], [-7.97, 4.59, 31.28], [-5.64, 2.21, 31.25], [-3.27, 4.59, 31.28], [-0.9, 4.62, 29.77], [-5.6, 4.55, 29.77], [-3.2, 4.49, 27.96], [-0.9, 6.76, 27.97], [-7.9, 4.69, 27.96], [-0.59, 2.45, 28.27], [-6.93, 6.91, 26.35]], "largest_force_eV_per_A": 0.07}, "notes_on_the_results": {"warnings": ["In r²SCAN's narrower gaps the two crystals' bands overlap, so charge that passes between them may make the offsets too small."]}, "run_times": ["structure search with the learned potential PET-MAD and D3 (228 atoms): 514 s on 16 vCPUs (AMD EPYC).", "r²SCAN+rVV10 potentials and edges of a bulk crystal in our DFT code, 2 runs (3 to 18 atoms): 6 to 7 s each on 16 vCPUs (AMD EPYC).", "HSE06 band edges of a bulk crystal in our DFT code, 2 runs (3 to 18 atoms): 9 to 15 s each on 16 vCPUs (AMD EPYC, Intel Xeon).", "r²SCAN+rVV10 relaxation of a slab in our DFT code, 3 runs (84 to 228 atoms): 101 to 806 s each on 16 vCPUs (AMD EPYC, Intel Xeon).", "r²SCAN+rVV10 single point of a slab in our DFT code, 3 runs (84 to 228 atoms): 39 to 213 s each on 16 vCPUs (AMD EPYC, Intel Xeon)."]}